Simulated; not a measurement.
{"material": "amorphous Sb₂₄Se₇₆", "family": "chalcogenide glasses", "design": {"Ge": 0, "As": 0, "Sb": 24, "Si": 0, "Ga": 0, "chalcogens": {"Se": 100}}, "nominal_atomic_percent": {"Sb": 24, "Se": 76.0}, "method": "One small cell of this glass. Two learned potentials were used, both NEPs fitted to r²SCAN-D3. The second is the first, fitted further with 1,739 structures of Sb with S, Se or Te. The second quenched this cell from the melt, at the density of its own larger glasses. The first's quench, which is also among the runs, only gave the glass's own record its density. r²SCAN-D3 in the DFT code relaxed the atoms without spin, with the volume held, and HSE06 was run on the result. A gap lies between a cell's highest filled and lowest empty levels at Γ. The gap without tail states leaves about four orbitals per hundred atoms out of each band. The formation energy is from the elements' crystals, with no correction. The quench is many orders of magnitude faster than any real melt's, and the glass has no hydrogen or pores, so a deposited film may be denser or lighter. This composition may crystallise or unmix when it is really melted. The potentials' structures are approximate, which can leave the gaps a little too narrow, and the second's haven't been compared with measurements. No glass with Sb and without Ge was compared with measurements.", "check_against_measurements": "None of these values has been checked against measurements.", "atoms_in_the_cell": {"Sb": 20, "Se": 62}, "shows_crystalline_order": false, "formation_energy_ev_per_atom": -0.066, "r2scan_gap_ev": null, "r2scan_gap_without_tail_states_ev": 1.59, "hse06_gap_ev": null, "hse06_gap_without_tail_states_ev": 2.08, "relaxation": {"converged": true, "largest_force_left_ev_per_angstrom": 0.03}, "structure_from_the_learned_potential": {"cubic_cell_side_angstrom": 13.675, "positions_angstrom": {"Sb": [[7.221, 10.959, 5.405], [11.236, 2.587, 2.017], [3.496, 12.345, 5.908], [4.159, 10.213, 2.85], [8.136, 1.918, 8.506], [7.481, 8.56, 0.209], [8.253, 0.556, 0.613], [0.397, 9.49, 2.573], [4.124, 9.314, 12.632], [10.506, 12.01, 4.22], [6.259, 12.65, 10.94], [11.618, 4.483, 8.602], [11.076, 1.747, 11.373], [0.21, 9.515, 9.858], [2.79, 6.403, 9.623], [0.513, 1.306, 8.231], [5.899, 6.384, 7.58], [10.166, 11.8, 10.87], [12.202, 11.57, 7.298], [4.471, 13.439, 0.754]], "Se": [[13.286, 2.965, 10.068], [1.715, 11.965, 11.983], [0.208, 5.293, 12.826], [2.041, 0.504, 11.319], [13.156, 9.311, 0.103], [11.108, 6.189, 1.971], [11.661, 6.523, 10.292], [2.362, 3.743, 5.381], [9.405, 1.251, 3.503], [5.386, 0.028, 8.527], [6.195, 8.098, 11.678], [12.253, 1.767, 6.506], [7.597, 2.266, 4.693], [0.945, 7.339, 5.881], [10.054, 7.689, 3.417], [7.996, 11.123, 9.689], [10.911, 0.107, 9.303], [5.837, 3.026, 9.106], [8.989, 6.164, 4.884], [6.259, 5.229, 9.92], [9.669, 6.973, 6.958], [5.08, 11.449, 7.83], [6.329, 11.71, 0.009], [11.57, 5.339, 12.311], [2.267, 3.201, 7.653], [6.043, 1.748, 1.254], [6.116, 8.546, 3.533], [5.831, 4.949, 3.455], [5.619, 12.793, 4.414], [2.613, 8.378, 1.801], [3.683, 2.055, 4.474], [0.376, 12.804, 4.488], [13.115, 5.715, 5.142], [11.304, 9.904, 9.192], [0.468, 3.185, 0.164], [12.505, 13.519, 12.868], [8.05, 0.789, 11.604], [4.28, 8.181, 8.497], [2.302, 7.545, 11.905], [0.47, 7.215, 8.252], [4.144, 1.121, 12.179], [10.993, 10.075, 0.548], [8.476, 10.938, 3.068], [2.446, 1.694, 2.471], [13.357, 1.43, 4.454], [11.433, 0.053, 1.269], [13.33, 6.117, 2.833], [3.437, 10.928, 10.684], [9.397, 2.96, 0.238], [4.824, 6.805, 4.478], [9.469, 3.709, 9.932], [7.881, 6.004, 0.691], [8.575, 3.486, 6.393], [5.658, 5.429, 1.167], [11.709, 9.904, 5.356], [3.008, 9.92, 5.132], [2.469, 3.726, 1.304], [7.785, 8.207, 7.689], [1.122, 12.045, 2.348], [9.763, 8.897, 12.6], [9.106, 12.478, 6.429], [1.011, 11.127, 7.981]]}}, "structure_relaxed_by_dft": {"cubic_cell_side_angstrom": 13.675, "positions_angstrom": {"Sb": [[7.281, 10.704, 5.203], [11.081, 2.094, 2.069], [3.92, 12.374, 6.083], [3.536, 10.292, 2.799], [8.637, 2.68, 7.66], [7.747, 8.434, 0.155], [7.989, 0.456, 0.629], [13.61, 8.941, 2.895], [3.999, 8.902, 12.799], [10.628, 11.974, 4.445], [6.114, 12.674, 10.925], [12.152, 4.727, 8.62], [11.057, 1.96, 11.172], [0.194, 9.861, 10.276], [2.501, 6.467, 9.613], [13.53, 1.438, 7.349], [6.042, 6.53, 7.932], [10.003, 12.077, 11.003], [12.109, 11.699, 7.508], [4.224, 13.655, 0.601]], "Se": [[13.3, 2.687, 9.933], [2.012, 12.041, 12.086], [13.136, 4.458, 0.345], [2.375, 0.252, 10.81], [13.299, 8.953, 0.287], [10.991, 5.749, 2.739], [12.557, 6.261, 10.852], [2.494, 4.058, 5.545], [9.393, 1.097, 3.859], [6.125, 0.005, 8.397], [6.176, 8.0, 11.768], [11.723, 2.882, 6.403], [7.651, 2.662, 4.121], [1.833, 6.297, 5.915], [10.176, 8.042, 2.982], [7.891, 10.825, 10.336], [10.602, 0.181, 9.21], [6.151, 3.129, 8.604], [8.537, 7.478, 4.553], [6.186, 5.034, 10.036], [9.468, 7.079, 6.726], [5.7, 11.409, 7.745], [5.936, 11.821, 0.169], [11.489, 4.831, 12.447], [2.113, 2.883, 7.529], [5.898, 1.921, 1.052], [5.772, 8.811, 2.93], [5.083, 5.155, 3.228], [5.699, 12.607, 4.204], [2.294, 8.067, 2.236], [3.819, 1.611, 4.054], [0.887, 12.54, 4.529], [13.194, 6.362, 5.634], [11.272, 10.069, 9.382], [1.359, 3.201, 13.121], [12.644, 0.431, 12.703], [8.013, 0.659, 11.669], [4.184, 8.228, 8.694], [2.395, 6.971, 12.152], [0.462, 7.842, 8.678], [4.161, 1.342, 12.023], [11.208, 9.94, 13.483], [8.829, 10.856, 2.984], [2.026, 1.629, 2.725], [13.568, 0.987, 4.431], [11.295, 13.436, 0.837], [13.243, 5.848, 3.287], [3.239, 10.407, 10.761], [9.253, 2.828, 0.45], [5.19, 7.241, 4.525], [9.683, 4.392, 9.37], [7.784, 5.896, 0.726], [8.479, 4.296, 5.605], [5.442, 5.742, 1.047], [11.886, 9.941, 5.58], [2.975, 10.037, 5.309], [2.476, 3.669, 1.385], [8.03, 8.269, 8.131], [0.455, 11.548, 2.419], [9.937, 8.218, 12.453], [9.001, 12.248, 6.448], [0.877, 11.58, 8.457]]}}, "notes_on_the_results": {"why_null": "Values of r2scan_gap_ev and hse06_gap_ev that aren't known to be sound are left out."}, "run_times": ["the first learned potential's quench at 0.5 K/ps in LAMMPS, 4 melts to a run, 4 runs (400 atoms): 6,013 to 6,071 s each on 4 vCPUs (AMD EPYC).", "the second learned potential's quench at 0.5 K/ps in LAMMPS, 16 melts to a run: 6,467 s on 16 vCPUs (AMD EPYC).", "the second learned potential's quench of small cells in LAMMPS, 6 cells to a run: 151 s on 8 vCPUs (AMD EPYC).", "r²SCAN-D3 relaxation of the atoms in the DFT code, 6 cells to a run: 323 s on 16 vCPUs (AMD EPYC).", "HSE06 single point, 6 cells to a run: 505 s on 16 vCPUs (Intel Xeon).", "r²SCAN-D3 single point, 6 cells to a run: 72 s on 16 vCPUs (AMD EPYC)."]}